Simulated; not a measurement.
{"material": "P4₂/mnm MgF₂(101) on Pnma GeS(100)", "family": "junctions of semiconductors and insulators", "design": {"substrate": "GeS", "film": "MgF2", "fit": 1}, "method": "One abrupt interface between two stoichiometric slabs in vacuum, at 0 K, with the film strained to the substrate. Indices are on the axes of each space group's standard setting. Each crystal was relaxed beforehand in r²SCAN+rVV10 in VASP. The learned potential PET-MAD ranked its faces and endings, and with D3 chose the arrangement, and but for magnetic metals and some other magnets set the film's thinning and inner displacements and each slab's far face, which DFT holds as they are. r²SCAN+rVV10 in our DFT code (PAW, 480 eV, dipole correction) relaxed up to 6 Å on each side of the interface, and the same atoms of each slab alone, for up to three pairs of endings. The values are those of the pair with the highest work of separation less the cost of its two cuts, which is the potential's less what the bare slabs gain in DFT. Band edges are those of the unstrained bulk crystals in HSE06, plus any spin–orbit shift from r²SCAN in VASP, lined up by the atoms' potentials in each slab's middle, and followed to the interface along any field there.", "check_against_measurements": {"summary": "The valence offsets were compared with published measurements on 103 pairs, whatever face was measured, and the conduction offsets on 40, many of them derived from measured gaps. They were 0.91 and 0.93 eV off (root mean square). Half of the valence offsets were within 0.38 eV, but 19 missed by over 1 eV, and the worst by 3.9 eV. Sorted afterwards, those with a face that is said to be made neutral by a partly filled plane, or with a warning of a field, did no better than predicting no change, and those with a gap of over 6 eV were about 1.2 eV off. The work and the dipole are unchecked. About a fifth of the library was added after this comparison: most of its magnets, ordered alloys and semimetals, every crystal of over 24 atoms, and those with Pr, Nd or a noble gas.", "properties": {"valence offset": {"bar": "missed, with a mean error in a change of 0.92 eV, against a bar of 0.35 and 1.76 for predicting no change", "least_change_taken_as_resolved": "0.95 eV"}, "conduction offset": {"bar": "missed, with a mean error in a change of 0.70 eV, against a bar of 0.35 and 1.42 for predicting no change", "least_change_taken_as_resolved": "0.95 eV"}}}, "warnings": ["Nothing tests how far the two crystals would react in time, or whether this interface could be grown. Other faces, endings or oxygen contents can give very different values."], "substrate": {"formula": "GeS", "space_group": "Pnma", "lattice_lengths_A": [10.519, 3.602, 4.409], "face": "(100)", "cells_in_the_ending": 1, "outer_planes_before_relaxing": "GeS, GeS at 2.5 Å", "on_the_relaxed_bare_face": "each element's outermost atom lies at a depth of 0.0 Å for Ge and 0.3 Å for S", "hse06_gap_eV": 1.69, "r2scan_rvv10_gap_without_spin_orbit_coupling_eV": 1.3, "spin_orbit_coupling_included": true, "bare_ionisation_energy_eV": 5.16, "bare_electron_affinity_eV": 3.47}, "film": {"formula": "MgF2", "space_group": "P4_2/mnm", "lattice_lengths_A": [4.586, 4.586, 3.027], "face": "(101)", "cells_in_the_ending": 1, "outer_planes_before_relaxing": "F₂, Mg₂ at 0.8 Å, F₂ at 1.5 Å, F₂ at 2.5 Å", "on_the_relaxed_bare_face": "each element's outermost atom lies at a depth of 0.0 Å for F and 0.8 Å for Mg", "note": "The lattice lengths are the unstrained crystal's, and the bare levels the strained film's.", "hse06_gap_eV": 9.63, "r2scan_rvv10_gap_without_spin_orbit_coupling_eV": 8.14, "spin_orbit_coupling_included": false, "bare_ionisation_energy_eV": 10.79, "bare_electron_affinity_eV": 1.16}, "fit": "2 cells of MgF₂(101) on 3 of GeS(100), with [010] along [001], in 47.6 Å² and 156 atoms; the film is strained by −1.7% and −3.9% in the plane and +2.4% along its normal", "values": {"valence_offset_eV": -5.55, "conduction_offset_eV": 2.39, "work_of_separation_J_per_m2": 0.28, "shortest_distance_across_A": 2.89, "interface_dipole_eV": 0.08, "alignment": "straddling (type I), with the lower conduction edge in GeS and the higher valence edge in GeS"}, "standard_errors": {}, "definitions": {"valence_offset_eV": "The film's valence edge less the substrate's.", "conduction_offset_eV": "The film's conduction edge less the substrate's.", "work_of_separation_J_per_m2": "The energy to part the interface into two relaxed slabs, with the film still strained.", "shortest_distance_across_A": "The shortest distance between an atom of the substrate and one of the film.", "interface_dipole_eV": "How far joining raises the film's levels against the substrate's, from where a common vacuum level puts them."}, "search": ["the learned potential PET-MAD, with D3's dispersion, relaxed 32 placings, and has a work of separation of 0.31 J/m² for this one", "GeS ends, before relaxing and in one cell of its face, in GeS, GeS at 2.5 Å", "MgF₂ ends, before relaxing and in one cell of its face, in F₂, Mg₂ at 0.8 Å, F₂ at 1.5 Å, F₂ at 2.5 Å"], "other_endings": [], "bonding": "shortest distance across 2.89 Å (F–Ge, the film's atom first); contacts within 1.17 times their covalent radii and 0.7 Å of both atoms' shortest: none", "structure": {"cell_A": [[0.0, 4.409, 0.0], [-10.806, 0.0, 0.0], [0.0, 0.0, 60.48]], "symbols": "Ge S S Ge Ge S S Ge Ge S S Ge Ge S S Ge Ge S S Ge Ge S S Ge Ge S S Ge Ge S S Ge Ge S S Ge Ge S S Ge Ge S S Ge Ge S S Ge Ge S S Ge Ge S S Ge Ge S S Ge F F Mg Mg F F F F Mg Mg F F F F Mg Mg F F F F Mg Mg F F F F Mg Mg F F F F Mg Mg F F F F Mg Mg F F F F Mg Mg F F F F Mg Mg F F F F Mg Mg F F F F Mg Mg F F F F Mg Mg F F F F Mg Mg F F F F Mg Mg F F F F Mg Mg F F F F Mg Mg F F", "substrate_atoms": 60, "positions_from_the_learned_potential_A": [[-4.5, 2.65, 7.07], [-6.3, 4.25, 7.38], [-4.5, 2.06, 9.42], [-6.3, 0.46, 9.72], [-4.5, 3.83, 12.44], [-6.3, 2.24, 12.73], [-4.5, 0.03, 14.8], [-6.3, 1.63, 15.1], [-4.5, 2.78, 17.7], [-6.3, 4.38, 17.99], [-4.5, 2.17, 20.06], [-6.3, 0.58, 20.36], [-4.5, 3.83, 22.96], [-6.3, 2.24, 23.25], [-4.5, 0.03, 25.32], [-6.3, 1.63, 25.62], [-4.52, 2.69, 28.34], [-6.32, 4.3, 28.67], [-4.49, 2.07, 30.68], [-6.31, 0.52, 31.01], [-0.9, 2.65, 7.07], [-2.7, 4.25, 7.38], [-0.9, 2.06, 9.42], [-2.7, 0.46, 9.72], [-0.9, 3.83, 12.44], [-2.7, 2.24, 12.73], [-0.9, 0.03, 14.8], [-2.7, 1.63, 15.1], [-0.9, 2.78, 17.7], [-2.7, 4.38, 17.99], [-0.9, 2.17, 20.06], [-2.7, 0.58, 20.36], [-0.9, 3.83, 22.96], [-2.7, 2.24, 23.25], [-0.9, 0.03, 25.32], [-2.7, 1.63, 25.62], [-0.91, 2.69, 28.3], [-2.72, 4.29, 28.59], [-0.91, 2.08, 30.62], [-2.69, 0.46, 30.95], [-8.11, 2.65, 7.07], [-9.9, 4.25, 7.38], [-8.1, 2.06, 9.42], [-9.9, 0.46, 9.72], [-8.1, 3.83, 12.44], [-9.91, 2.24, 12.73], [-8.1, 0.03, 14.8], [-9.91, 1.63, 15.1], [-8.1, 2.78, 17.7], [-9.91, 4.38, 17.99], [-8.1, 2.17, 20.06], [-9.91, 0.58, 20.36], [-8.1, 3.83, 22.96], [-9.91, 2.24, 23.25], [-8.1, 0.03, 25.32], [-9.91, 1.63, 25.62], [-8.11, 2.69, 28.35], [-9.9, 4.29, 28.62], [-8.13, 2.1, 30.69], [-9.93, 0.49, 30.98], [-4.58, 4.02, 53.41], [-7.29, 3.46, 53.41], [-8.83, 2.76, 52.58], [-6.13, 0.31, 52.58], [-7.73, 1.28, 51.86], [-5.03, 1.79, 51.86], [-6.22, 3.97, 50.77], [-8.92, 3.51, 50.77], [-5.08, 2.62, 50.01], [-7.78, 0.45, 50.01], [-9.34, 1.31, 49.2], [-6.64, 1.76, 49.2], [-7.83, 3.96, 48.22], [-5.13, 3.52, 48.22], [-6.69, 2.64, 47.41], [-9.39, 0.43, 47.41], [-5.54, 1.32, 46.6], [-8.24, 1.75, 46.61], [-9.47, 3.96, 45.63], [-6.77, 3.52, 45.63], [-8.33, 2.64, 44.83], [-5.63, 0.43, 44.83], [-7.18, 1.32, 44.02], [-4.48, 1.75, 44.02], [-5.71, 3.96, 43.05], [-8.41, 3.52, 43.05], [-4.56, 2.64, 42.24], [-7.27, 0.43, 42.24], [-8.82, 1.32, 41.43], [-6.12, 1.75, 41.43], [-7.35, 3.96, 40.46], [-4.65, 3.52, 40.46], [-6.2, 2.64, 39.65], [-8.91, 0.43, 39.65], [-5.06, 1.31, 38.83], [-7.76, 1.76, 38.83], [-8.95, 3.97, 37.84], [-6.24, 3.5, 37.84], [-7.81, 2.64, 37.06], [-5.11, 0.42, 37.06], [-6.69, 1.28, 36.29], [-9.39, 1.77, 36.29], [-5.15, 4.02, 35.17], [-7.85, 3.46, 35.18], [-9.47, 2.51, 34.49], [-6.78, 0.53, 34.48], [-8.34, 1.21, 33.67], [-5.65, 1.84, 33.67], [-9.99, 4.02, 53.41], [-1.88, 3.46, 53.41], [-3.43, 2.76, 52.58], [-0.72, 0.31, 52.58], [-2.33, 1.28, 51.86], [-10.43, 1.79, 51.86], [-0.81, 3.97, 50.77], [-3.51, 3.51, 50.77], [-10.48, 2.62, 50.01], [-2.38, 0.45, 50.01], [-3.93, 1.31, 49.2], [-1.24, 1.76, 49.2], [-2.43, 3.96, 48.22], [-10.54, 3.52, 48.22], [-1.29, 2.64, 47.41], [-3.99, 0.43, 47.41], [-0.14, 1.32, 46.6], [-2.84, 1.75, 46.61], [-4.07, 3.96, 45.63], [-1.37, 3.52, 45.63], [-2.93, 2.64, 44.83], [-0.22, 0.43, 44.83], [-1.78, 1.32, 44.02], [-9.88, 1.75, 44.02], [-0.31, 3.96, 43.05], [-3.01, 3.52, 43.05], [-9.97, 2.64, 42.24], [-1.86, 0.43, 42.24], [-3.42, 1.32, 41.43], [-0.72, 1.75, 41.43], [-1.94, 3.96, 40.46], [-10.05, 3.52, 40.46], [-0.8, 2.64, 39.65], [-3.5, 0.43, 39.65], [-10.46, 1.31, 38.83], [-2.36, 1.76, 38.83], [-3.54, 3.98, 37.84], [-0.85, 3.51, 37.85], [-2.41, 2.66, 37.06], [-10.51, 0.41, 37.06], [-1.27, 1.31, 36.29], [-3.98, 1.77, 36.28], [-10.56, 3.99, 35.18], [-2.46, 3.49, 35.17], [-4.08, 2.53, 34.48], [-1.37, 0.56, 34.5], [-2.91, 1.28, 33.66], [-0.2, 1.8, 33.65]], "relaxed_positions_A": [[-4.5, 2.65, 7.07], [-6.3, 4.25, 7.38], [-4.5, 2.06, 9.42], [-6.3, 0.46, 9.72], [-4.5, 3.83, 12.44], [-6.3, 2.24, 12.73], [-4.5, 0.03, 14.8], [-6.3, 1.63, 15.1], [-4.5, 2.78, 17.7], [-6.3, 4.38, 17.99], [-4.5, 2.17, 20.06], [-6.3, 0.58, 20.36], [-4.5, 3.83, 22.96], [-6.3, 2.24, 23.25], [-4.5, 0.03, 25.32], [-6.3, 1.63, 25.62], [-4.52, 2.69, 28.3], [-6.31, 4.29, 28.65], [-4.49, 2.07, 30.66], [-6.31, 0.52, 30.98], [-0.9, 2.65, 7.07], [-2.7, 4.25, 7.38], [-0.9, 2.06, 9.42], [-2.7, 0.46, 9.72], [-0.9, 3.83, 12.44], [-2.7, 2.24, 12.73], [-0.9, 0.03, 14.8], [-2.7, 1.63, 15.1], [-0.9, 2.78, 17.7], [-2.7, 4.38, 17.99], [-0.9, 2.17, 20.06], [-2.7, 0.58, 20.36], [-0.9, 3.83, 22.96], [-2.7, 2.24, 23.25], [-0.9, 0.03, 25.32], [-2.7, 1.63, 25.62], [-0.9, 2.7, 28.26], [-2.71, 4.29, 28.55], [-0.92, 2.08, 30.6], [-2.69, 0.46, 30.89], [-8.11, 2.65, 7.07], [-9.9, 4.25, 7.38], [-8.1, 2.06, 9.42], [-9.9, 0.46, 9.72], [-8.1, 3.83, 12.44], [-9.91, 2.24, 12.73], [-8.1, 0.03, 14.8], [-9.91, 1.63, 15.1], [-8.1, 2.78, 17.7], [-9.91, 4.38, 17.99], [-8.1, 2.17, 20.06], [-9.91, 0.58, 20.36], [-8.1, 3.83, 22.96], [-9.91, 2.24, 23.25], [-8.1, 0.03, 25.32], [-9.91, 1.63, 25.62], [-8.11, 2.7, 28.31], [-9.91, 4.29, 28.6], [-8.12, 2.09, 30.66], [-9.93, 0.49, 30.94], [-4.58, 4.03, 53.38], [-7.28, 3.48, 53.38], [-8.82, 2.77, 52.55], [-6.12, 0.32, 52.55], [-7.73, 1.29, 51.83], [-5.03, 1.8, 51.83], [-6.21, 3.98, 50.74], [-8.91, 3.52, 50.74], [-5.08, 2.63, 49.98], [-7.78, 0.46, 49.98], [-9.33, 1.32, 49.17], [-6.63, 1.77, 49.17], [-7.83, 3.97, 48.19], [-5.13, 3.54, 48.19], [-6.68, 2.65, 47.38], [-9.39, 0.45, 47.38], [-5.54, 1.33, 46.57], [-8.24, 1.77, 46.58], [-9.47, 3.97, 45.6], [-6.77, 3.54, 45.6], [-8.32, 2.65, 44.8], [-5.62, 0.45, 44.8], [-7.18, 1.33, 43.99], [-4.47, 1.77, 43.99], [-5.7, 3.97, 43.02], [-8.41, 3.54, 43.02], [-4.56, 2.65, 42.21], [-7.26, 0.45, 42.21], [-8.82, 1.33, 41.4], [-6.11, 1.77, 41.4], [-7.34, 3.97, 40.43], [-4.64, 3.54, 40.43], [-6.2, 2.65, 39.62], [-8.9, 0.45, 39.62], [-5.06, 1.31, 38.82], [-7.76, 1.78, 38.82], [-8.94, 3.99, 37.83], [-6.24, 3.51, 37.82], [-7.8, 2.66, 37.01], [-5.1, 0.43, 37.02], [-6.7, 1.28, 36.26], [-9.39, 1.81, 36.27], [-5.14, 4.04, 35.16], [-7.84, 3.47, 35.16], [-9.46, 2.55, 34.44], [-6.76, 0.54, 34.43], [-8.35, 1.21, 33.67], [-5.65, 1.88, 33.67], [-9.98, 4.03, 53.38], [-1.88, 3.48, 53.38], [-3.42, 2.77, 52.55], [-0.72, 0.32, 52.55], [-2.32, 1.29, 51.83], [-10.43, 1.8, 51.83], [-0.81, 3.98, 50.74], [-3.51, 3.52, 50.74], [-10.48, 2.63, 49.98], [-2.37, 0.46, 49.98], [-3.93, 1.32, 49.17], [-1.23, 1.77, 49.17], [-2.42, 3.97, 48.19], [-10.53, 3.54, 48.19], [-1.28, 2.65, 47.38], [-3.98, 0.45, 47.38], [-0.14, 1.33, 46.57], [-2.84, 1.77, 46.58], [-4.06, 3.97, 45.6], [-1.36, 3.54, 45.6], [-2.92, 2.65, 44.8], [-0.22, 0.45, 44.8], [-1.78, 1.33, 43.99], [-9.88, 1.77, 43.99], [-0.3, 3.97, 43.02], [-3.0, 3.54, 43.02], [-9.96, 2.65, 42.21], [-1.86, 0.45, 42.21], [-3.41, 1.33, 41.4], [-0.71, 1.77, 41.4], [-1.94, 3.97, 40.43], [-10.05, 3.54, 40.43], [-0.79, 2.65, 39.62], [-3.5, 0.45, 39.62], [-10.46, 1.31, 38.82], [-2.36, 1.78, 38.82], [-3.54, 4.0, 37.82], [-0.84, 3.52, 37.83], [-2.4, 2.67, 37.01], [-10.5, 0.43, 37.02], [-1.28, 1.3, 36.27], [-3.99, 1.81, 36.26], [-10.55, 4.02, 35.17], [-2.45, 3.49, 35.16], [-4.07, 2.56, 34.44], [-1.36, 0.56, 34.45], [-2.92, 1.28, 33.66], [-0.22, 1.84, 33.65]], "largest_force_eV_per_A": 0.064}, "run_times": ["structure search with the learned potential PET-MAD and D3 (156 atoms): 306 s on 16 vCPUs (AMD EPYC).", "r²SCAN+rVV10 potentials and edges of a bulk crystal in our DFT code, 2 runs (6 to 8 atoms): 3 to 6 s each on 16 vCPUs (AMD EPYC, Intel Xeon).", "HSE06 band edges of a bulk crystal in our DFT code, 2 runs (6 to 8 atoms): 5 to 6 s each on 16 vCPUs (AMD EPYC, Intel Xeon).", "r²SCAN+rVV10 relaxation of a slab in our DFT code, 3 runs (60 to 156 atoms): 69 to 470 s each on 16 vCPUs (AMD EPYC).", "r²SCAN+rVV10 single point of a slab in our DFT code, 3 runs (60 to 156 atoms): 38 to 373 s each on 16 vCPUs (AMD EPYC, Intel Xeon)."]}